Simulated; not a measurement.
{"series": "Core-level shifts of P in zircon, ZrSiO₄", "what_changes": "its site, its partner and the charge", "about": "These values are gathered from the members' own records, and the series may have further members that aren't given here. A pair of members is compared in the methods that have both. The methods disagree on it if two put it in opposite orders, each by more than any stated margin, and it's otherwise too close to tell if one is within that margin. Signs are counted likewise. A percentage is null where the mean size is within the margin. Agreement between methods doesn't show that they're right.", "quantities": [{"quantity": "its P 2p shift, against the line of P_Si(+1) in the same crystal, in eV", "methods_and_checks": ["Each is a ΔSCF shift in VASP, with a whole core hole, on r²SCAN's structure in a cell of 180 sites, and is positive for a higher binding energy. A small v is a vacancy. This method missed its lab check: r²SCAN's shifts of hosts' atoms were a mean 56% off those measured for the same bonds at surfaces, at interfaces and in films, mostly too large at charged defects and too small at neutral ones, and its shifts of guests were 89% off. That of Si–H in silicon had the wrong sign, and no metal's line was checked. In our tests on a few gas molecules, the frozen core of this PAW file for P made P 2p shifts about 8% larger than all-electron ΔSCF's in PySCF."], "members": [{"member": "Al_Si–P_Si(0)", "note": "The P has 4 O at 1.54 Å.", "r²SCAN": -0.27, "HSE06": -0.28, "PBEsol": -0.26}, {"member": "F_O–P_Si(0)", "note": "The P has 3 O at 1.57 to 1.59 Å and 1 Si at 2.34 Å.", "r²SCAN": -2.42, "HSE06": -2.42, "PBEsol": -2.21}, {"member": "La_Zr–P_Si(-2)", "note": "The P has 3 O at 1.56 to 1.58 Å and 1 Si at 2.30 Å.", "r²SCAN": -3.02, "HSE06": -3.04, "PBEsol": -2.8}, {"member": "La_Zr–P_Si(0)", "note": "The P has 4 O at 1.53 to 1.55 Å.", "r²SCAN": -0.44, "HSE06": -0.45, "PBEsol": -0.43}, {"member": "N_O–P_Si(-2)", "note": "The P has 1 N at 1.57 Å, 2 O at 1.63 Å and 1 Si at 2.30 Å.", "r²SCAN": -4.0, "HSE06": -4.03, "PBEsol": -3.71}, {"member": "N_O–P_Si(0)", "note": "The P has 1 N at 1.56 Å and 3 O at 1.57 Å.", "r²SCAN": -1.39, "HSE06": -1.4, "PBEsol": -1.29}, {"member": "P_Si(-1)", "note": "The P has 3 O at 1.56 to 1.59 Å and 1 Si at 2.32 Å.", "r²SCAN": -2.66, "HSE06": -2.67, "PBEsol": -2.45}, {"member": "P_Si–H_i(-2)", "note": "The P has 1 H at 1.38 Å, 3 O at 1.66 to 1.81 Å and 1 Si at 2.48 Å.", "r²SCAN": -4.21, "HSE06": -4.26, "PBEsol": -3.92}, {"member": "P_Si–H_i(0)", "note": "The P has 1 H at 1.39 Å and 4 O at 1.61 to 1.67 Å.", "r²SCAN": -1.38, "HSE06": -1.39, "PBEsol": -1.31}, {"member": "P_Si–P_Si(0), its first P", "note": "The P has 3 O at 1.56 to 1.59 Å and 1 Si at 2.33 Å.", "r²SCAN": -2.43, "HSE06": -2.43, "PBEsol": -2.22}, {"member": "P_Si–P_Si(0), its second P", "note": "The P has 4 O at 1.53 to 1.55 Å.", "r²SCAN": -0.28, "HSE06": -0.28, "PBEsol": -0.27}, {"member": "P_Si–Y_Zr(0)", "note": "The P has 4 O at 1.53 to 1.55 Å.", "r²SCAN": -0.4, "HSE06": -0.42, "PBEsol": -0.39}, {"member": "P_Si–v_O(+1)", "note": "The P has 3 O at 1.60 Å.", "r²SCAN": -1.85, "HSE06": -1.85, "PBEsol": -1.65}, {"member": "P_Si–v_O(-3)", "note": "The P has 1 O at 1.68 Å and 1 Zr at 2.40 Å.", "r²SCAN": -7.28, "HSE06": -7.38, "PBEsol": -6.64}, {"member": "P_Si–v_Si(-3)", "note": "The P has 4 O at 1.53 to 1.55 Å.", "r²SCAN": -1.03, "HSE06": -1.05, "PBEsol": -1.01}, {"member": "P_Si–v_Zr(-1)", "note": "The P has 4 O at 1.50 to 1.57 Å.", "r²SCAN": -1.1, "HSE06": -1.14, "PBEsol": -1.06}, {"member": "P_Si–v_Zr(-3)", "note": "The P has 4 O at 1.50 to 1.58 Å.", "r²SCAN": -1.61, "HSE06": -1.65, "PBEsol": -1.56}], "agreement": {"margin": 0.1, "all methods": {"on_each_member's_sign": {"agree": 17, "disagree": 0}, "on_each_pair's_order": {"agree": 130, "disagree": 0, "too_close_to_tell": 6}}, "HSE06 against r²SCAN": {"on_each_member's_sign": {"agree": 17, "disagree": 0}, "on_each_pair's_order": {"agree": 131, "disagree": 0, "too_close_to_tell": 5}, "mean_difference": -0.0218, "mean_absolute_difference_as_percent_of_the_mean_size": 1.0, "mean_absolute_difference_in_changes_between_members_as_percent_of_their_mean_size": 1.3}, "PBEsol against r²SCAN": {"on_each_member's_sign": {"agree": 17, "disagree": 0}, "on_each_pair's_order": {"agree": 130, "disagree": 0, "too_close_to_tell": 6}, "mean_difference": 0.152, "mean_absolute_difference_as_percent_of_the_mean_size": 7.2, "mean_absolute_difference_in_changes_between_members_as_percent_of_their_mean_size": 8.7}}}]}